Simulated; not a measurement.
{"reaction": "NbH3Cp2 + N2H4 → NbH2(NH2NH)Cp2 + H2", "what": "Protolysis in the gas: the NH2NH of N2H4 takes the place of H on Nb, and that leaves with its H.", "abbreviations": {"Cp": "cyclopentadienyl, C5H5"}, "about": "One reaction of two uncharged molecules in the gas. The first is a precursor for atomic layer or chemical vapour deposition, a fragment of one or the product of its earlier exchanges, and the other a co-reactant, etchant, by-product or radical that it may meet. Such reactions run where doses overlap, and are only analogues of those on a surface. The reaction was listed by rule, so the same pair may react faster in another way, and its molecules may never have been made. Each is taken as a monomer, though some, such as BH3 and many of Al's, dimerise. Formulas show which atoms are joined, and no multiple bonds.", "method": {"program": "PySCF 2.15.1, in Gaussian basis sets with density fitting. Elements beyond Kr have scalar-relativistic core potentials, and lighter ones no relativity.", "search": "The learned potential OrbMol-v2 searched each molecule's shapes, conformers and spins. It sought the path from random guesses with the bonds half made, and by drawing the free molecules together, and followed each saddle down on both sides. Isomers of one complex are taken to interconvert freely.", "structures": "The lowest few forms of each molecule and the lowest path's saddles were relaxed in ωB97X-D3(BJ), in def2-TZVP with def2-SVP on C and H. So were that path's intermediates, and the reactants' complex and the deepest one where the potential binds them by over 34 kJ/mol, in one whole spin. That functional also gave the harmonic vibrations (by finite differences), the dipoles, the Mayer bond orders and the Hirshfeld charges, whose free atoms are spherical, spin-restricted Hartree–Fock ones.", "energies": "Single points on those structures in def2-TZVPD, with no counterpoise correction. ωB97M-V is the main method, and each molecule has the spin that is lowest in it. Open shells are unrestricted, and so is a singlet saddle, pair's complex or molecule with a partly filled d shell, where ωB97X-D3(BJ) finds that lower. Those states were tested for stability only in that functional, from which the others start. The d⁰ molecules of Cr, Ru and Os were tested too, unless a doubt says otherwise, but are taken as open shells only where all four functionals prefer that by 8 kJ/mol or more, since exact exchange favours it. Other singlet molecules are restricted and untested. r²SCAN has no exact exchange, and usually puts barriers too low. Spin–orbit coupling is left out, but for the levels of free O, OH and halogen atoms, which are from separate first-order PBE0 runs in our DFT code.", "thermal_terms": "Ideal gases at 1 bar, of rigid rotors with unscaled harmonic vibrations, each in one conformer. The entropy of modes under about 100 cm⁻¹ is damped by Grimme's formula. All the methods share these terms."}, "known_errors": ["Against measurements on small molecules, ωB97M-V missed three of our five marks. Its reaction enthalpies are off by 7 kJ/mol on average (8%) in 27 cases with no transition metal, which passed, and by 20 (24%) in 14 with one, which missed. Its 16 rates of abstraction are off threefold on average, which passed. Its 12 other rates are off twentyfold, and their changes between like cases by 106%, which missed. The worst are its only two of transition metals: Ti(NMe2)4 with NH3 is ten million times too slow, for no known reason, and Fe(CO)4 with H2, which changes spin, 20,000 times too fast. Its 20 activation energies are off by 7 kJ/mol (42%), which missed. In that order CCSD(T), which lacks that Ti case, is off by 6%, 16%, elevenfold, eightfold and 21%. Four more cases have no calculated rate. Nearly all the rates are of silanes and germanes, and none is of Mo, W, Ru, Rh or Ir, nor of an exchange between centres, a silylation, an addition to an oxo or a transfer of O.", "In 47 random cases with a rate, most of them small, a separate search from other random starts gave one over ten times higher in 1 (2%), by 300,000 times, and over ten times lower in 2.", "DFT refines only the potential's lowest saddle for a stage, unless that fails. "], "molecules": {"NbH3Cp2": {"spin": "singlet", "reacting_bonds": ["Nb–H 1.74 Å, order 0.85"], "charges_e": ["Nb +0.41"], "dipole_D": 2.47, "symmetry_number": 2}, "N2H4": {"spin": "singlet", "reacting_bonds": ["H–N 1.02 Å, order 0.99"], "dipole_D": 2.04, "symmetry_number": 2}, "NbH2(NH2NH)Cp2": {"spin": "singlet", "reacting_bonds": ["Nb–N 2.06 Å, order 0.91; summed over that group's 2 donor atoms, 0.97"], "charges_e": ["Nb +0.55"], "dipole_D": 1.25, "symmetry_number": 1}, "H2": {"spin": "singlet", "reacting_bonds": ["H–H 0.76 Å, order 1.00"], "dipole_D": 0.0, "symmetry_number": 2}}, "reaction_enthalpy_at_298_K_kJ_mol": {"ωB97M-V": 33.9, "PW6B95-D3(BJ)": 28.7, "PBE0-D3(BJ)": 37.0, "r²SCAN-D4": 20.6, "range": "16.4 kJ/mol, 55% of their mean size", "signs": "agree"}, "of_which_zero_point_kJ_mol": -20.9, "reaction_entropy_at_298_K_J_mol_K": -35.0, "ωB97M-V_reaction_free_energy_at_1_bar_kJ_mol": {"100 °C": 47.1, "200 °C": 50.2, "300 °C": 52.9, "400 °C": 55.3}, "paths": [{"whole_spin": "singlet", "tries": 184, "path": "The lowest found, which DFT didn't confirm whole, so it has no rate. A lower one may exist.", "stages": [{"no_saddle_in_DFT": "The potential has one between the reactants' complex and the products' complex. DFT converged one from it, but its descents didn't reach those minima.", "electronic_energy_of_the_potentials_saddle_over_the_free_reactants_kJ_mol": {"ωB97M-V": 199.3, "PW6B95-D3(BJ)": 190.3, "PBE0-D3(BJ)": 197.0, "r²SCAN-D4": 192.9, "range": "9.0 kJ/mol, 5% of their mean size", "signs": "agree"}}]}], "doubts": ["Some of these results are doubtful; see the notes after them."], "notes_on_the_results": {"doubts": ["On the potential the singlet saddle's descent towards the reactants stops in a strained form, about 141 kJ/mol over them. The way between the two wasn't sought, so the barrier may be higher."]}, "run_times": ["search over shapes, conformers and spins, with the learned potential OrbMol-v2, 3 runs (2 to 24 atoms): 12 to 170 s each on 4 vCPUs (AMD EPYC, Intel Xeon).", "ωB97X-D3(BJ) relaxations and vibrations, and single points in four functionals, in PySCF (24 atoms): 2,038 s on 8 vCPUs (AMD EPYC).", "ωB97X-D3(BJ) relaxations and vibrations, and single points in four functionals, in PySCF, 2 runs (2 to 6 atoms): 8 to 35 s each on 4 vCPUs (AMD EPYC).", "search over shapes, conformers and spins, with the learned potential OrbMol-v2 (28 atoms): 279 s on 16 vCPUs (AMD EPYC).", "ωB97X-D3(BJ) relaxations and vibrations, and single points in four functionals, in PySCF, 2 runs (28 atoms): 3,274 to 4,039 s each on 16 vCPUs (AMD EPYC, Intel Xeon).", "search for a reaction's path, with the learned potential OrbMol-v2, 2 runs (30 atoms): 1,655 to 2,079 s each on 16 vCPUs (AMD EPYC).", "ωB97X-D3(BJ) saddle search and vibrations, and single points in four functionals, in PySCF (30 atoms): 16,257 s on 16 vCPUs (Intel Xeon).", "search for forms with the ligands in other places, with the learned potential OrbMol-v2 (28 atoms): 60 s on 4 vCPUs (Intel Xeon)."]}